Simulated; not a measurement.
{"material": "P4₂/mnm GeO₂(100) on P-31m PbSb₂O₆(10-11)", "family": "junctions of semiconductors and insulators", "design": {"substrate": "PbSb2O6", "film": "GeO2", "fit": 1}, "method": "One abrupt interface between two stoichiometric slabs in vacuum, at 0 K, with the film strained to the substrate. Indices are on the axes of each space group's standard setting. Each crystal was relaxed beforehand in r²SCAN+rVV10 in VASP. The learned potential PET-MAD ranked its faces and endings, and with D3 chose the arrangement, and but for magnetic metals and some other magnets set the film's thinning and inner displacements and each slab's far face, which DFT holds as they are. r²SCAN+rVV10 in our DFT code (PAW, 480 eV, dipole correction) relaxed up to 6 Å on each side of the interface, and the same atoms of each slab alone, for up to three pairs of endings. The values are those of the pair with the highest work of separation less the cost of its two cuts, which is the potential's less what the bare slabs gain in DFT. Band edges are those of the unstrained bulk crystals in HSE06, plus any spin–orbit shift from r²SCAN in VASP, lined up by the atoms' potentials in each slab's middle, and followed to the interface along any field there.", "check_against_measurements": {"summary": "The valence offsets were compared with published measurements on 103 pairs, whatever face was measured, and the conduction offsets on 40, many of them derived from measured gaps. They were 0.91 and 0.93 eV off (root mean square). Half of the valence offsets were within 0.38 eV, but 19 missed by over 1 eV, and the worst by 3.9 eV. Sorted afterwards, those with a face that is said to be made neutral by a partly filled plane, or with a warning of a field, did no better than predicting no change, and those with a gap of over 6 eV were about 1.2 eV off. The work and the dipole are unchecked. About a fifth of the library was added after this comparison: most of its magnets, ordered alloys and semimetals, every crystal of over 24 atoms, and those with Pr, Nd or a noble gas.", "properties": {"valence offset": {"bar": "missed, with a mean error in a change of 0.92 eV, against a bar of 0.35 and 1.76 for predicting no change", "least_change_taken_as_resolved": "0.95 eV"}, "conduction offset": {"bar": "missed, with a mean error in a change of 0.70 eV, against a bar of 0.35 and 1.42 for predicting no change", "least_change_taken_as_resolved": "0.95 eV"}}}, "warnings": ["Nothing tests how far the two crystals would react in time, or whether this interface could be grown. Other faces, endings or oxygen contents can give very different values."], "substrate": {"formula": "PbSb2O6", "space_group": "P-31m", "lattice_lengths_A": [5.313, 5.313, 5.35], "face": "(10-11)", "cells_in_the_ending": 1, "outer_planes_before_relaxing": "O₂, SbO at 0.7 Å, Pb at 1.1 Å, SbO at 1.6 Å", "on_the_relaxed_bare_face": "each element's outermost atom lies at a depth of 0.0 Å for O, 0.7 Å for Sb and 1.0 Å for Pb", "hse06_gap_eV": 3.21, "r2scan_rvv10_gap_without_spin_orbit_coupling_eV": 2.53, "spin_orbit_coupling_included": true, "bare_ionisation_energy_eV": 7.38, "bare_electron_affinity_eV": 4.17}, "film": {"formula": "GeO2", "space_group": "P4_2/mnm", "lattice_lengths_A": [4.4, 4.4, 2.875], "face": "(100)", "cells_in_the_ending": 1, "outer_planes_before_relaxing": "O, Ge at 0.9 Å, O at 1.7 Å, O at 2.2 Å", "on_the_relaxed_bare_face": "each element's outermost atom lies at a depth of 0.0 Å for O and 0.9 Å for Ge", "note": "The lattice lengths are the unstrained crystal's, and the bare levels the strained film's.", "hse06_gap_eV": 3.75, "r2scan_rvv10_gap_without_spin_orbit_coupling_eV": 2.51, "spin_orbit_coupling_included": true, "bare_ionisation_energy_eV": 9.24, "bare_electron_affinity_eV": 5.49}, "fit": "6 cells of GeO₂(100) on 2 of PbSb₂O₆(10-11), with [01-1] along [1-210], in 75.0 Å² and 252 atoms; the film is strained by +3.6% and −4.6% in the plane and +0.8% along its normal", "values": {"valence_offset_eV": -1.47, "conduction_offset_eV": -0.94, "work_of_separation_J_per_m2": 0.66, "shortest_distance_across_A": 1.87, "interface_dipole_eV": 0.39, "alignment": "staggered (type II), with the lower conduction edge in GeO₂ and the higher valence edge in PbSb₂O₆"}, "standard_errors": {}, "definitions": {"valence_offset_eV": "The film's valence edge less the substrate's.", "conduction_offset_eV": "The film's conduction edge less the substrate's.", "work_of_separation_J_per_m2": "The energy to part the interface into two relaxed slabs, with the film still strained.", "shortest_distance_across_A": "The shortest distance between an atom of the substrate and one of the film.", "interface_dipole_eV": "How far joining raises the film's levels against the substrate's, from where a common vacuum level puts them."}, "search": ["the learned potential PET-MAD, with D3's dispersion, relaxed 32 placings, and has a work of separation of 0.61 J/m² for this one", "PbSb₂O₆ ends, before relaxing and in one cell of its face, in O₂, SbO at 0.7 Å, Pb at 1.1 Å, SbO at 1.6 Å", "GeO₂ ends, before relaxing and in one cell of its face, in O, Ge at 0.9 Å, O at 1.7 Å, O at 2.2 Å"], "other_endings": [], "bonding": "shortest distance across 1.87 Å (Ge–O, the film's atom first); contacts within 1.17 times their covalent radii and 0.7 Å of both atoms' shortest: Ge–O 2.7 per nm² at 1.87–1.96 Å, O–Sb 2.7 per nm² at 2.03–2.26 Å", "structure": {"cell_A": [[5.313, 0.0, 0.0], [0.0, 14.113, 0.0], [0.0, 0.0, 51.84]], "symbols": "O O Sb O Pb O Sb O O O O Sb O Pb O Sb O O O O Sb O Pb O Sb O O O O Sb O Pb O Sb O O O O Sb O Pb O Sb O O O O Sb O Pb O Sb O O O O Sb O Pb O Sb O O O O Sb O Pb O Sb O O O O Sb O Pb O Sb O O O O Sb O Pb O Sb O O O O Sb O Pb O Sb O O O O Sb O Pb O Sb O O O Ge O O Ge O O Ge O O Ge O O Ge O O Ge O O Ge O O Ge O O Ge O O Ge O O Ge O O Ge O O Ge O O Ge O O Ge O O Ge O O Ge O O Ge O O Ge O O Ge O O Ge O O Ge O O Ge O O Ge O O Ge O O Ge O O Ge O O Ge O O Ge O O Ge O O Ge O O Ge O O Ge O O Ge O O Ge O O Ge O O Ge O O Ge O O Ge O O Ge O O Ge O O Ge O O Ge O O Ge O O Ge O O Ge O O Ge O O Ge O", "substrate_atoms": 108, "positions_from_the_learned_potential_A": [[3.78, 2.98, 6.69], [4.85, 0.24, 6.78], [5.31, 1.95, 7.4], [1.04, 3.65, 7.38], [0.26, 6.23, 7.72], [1.76, 1.34, 8.16], [2.71, 3.12, 8.33], [3.31, 4.97, 8.77], [4.31, 2.14, 9.08], [1.0, 6.1, 10.07], [1.99, 3.31, 10.2], [2.66, 5.13, 10.65], [3.65, 6.83, 10.96], [0.03, 2.14, 11.3], [4.31, 4.44, 11.55], [0.0, 6.14, 11.83], [3.3, 0.92, 12.28], [1.65, 5.16, 12.39], [1.01, 2.06, 13.6], [4.67, 6.3, 13.72], [2.66, 1.08, 14.16], [3.66, 2.78, 14.44], [2.66, 5.11, 14.74], [4.31, 0.38, 15.04], [0.0, 2.08, 15.32], [0.64, 3.92, 15.76], [1.65, 1.11, 15.88], [3.66, 5.06, 17.09], [4.67, 2.24, 17.21], [5.31, 4.08, 17.65], [1.01, 5.78, 17.93], [2.66, 1.06, 18.23], [1.65, 3.38, 18.53], [2.66, 5.08, 18.81], [3.3, 6.92, 19.25], [4.31, 4.11, 19.37], [3.66, 1.0, 20.58], [2.02, 5.25, 20.7], [5.31, 0.03, 21.14], [1.0, 1.71, 21.39], [5.19, 4.02, 21.7], [4.31, 6.42, 22.04], [2.63, 0.99, 22.29], [3.08, 2.84, 22.77], [4.29, 0.05, 22.87], [0.63, 3.87, 23.95], [1.81, 1.06, 24.15], [2.25, 2.92, 24.63], [3.14, 4.65, 24.85], [5.23, 14.07, 25.37], [3.98, 2.28, 25.39], [4.88, 4.05, 25.64], [5.25, 5.83, 26.02], [1.17, 3.06, 26.31], [1.12, 10.04, 6.69], [2.19, 7.3, 6.78], [2.66, 9.0, 7.4], [3.7, 10.71, 7.38], [2.92, 13.29, 7.72], [4.42, 8.4, 8.16], [0.05, 10.18, 8.33], [0.65, 12.03, 8.77], [1.66, 9.2, 9.08], [3.65, 13.16, 10.07], [4.65, 10.37, 10.2], [0.01, 12.19, 10.65], [1.0, 13.89, 10.96], [2.69, 9.2, 11.3], [1.65, 11.5, 11.55], [2.66, 13.2, 11.83], [0.64, 7.98, 12.28], [4.31, 12.22, 12.39], [3.66, 9.12, 13.6], [2.02, 13.36, 13.72], [5.31, 8.14, 14.16], [1.01, 9.84, 14.44], [-0.0, 12.17, 14.74], [1.65, 7.44, 15.04], [2.66, 9.14, 15.32], [3.3, 10.98, 15.76], [4.31, 8.16, 15.88], [1.01, 12.12, 17.09], [2.02, 9.3, 17.21], [2.66, 11.14, 17.65], [3.66, 12.84, 17.93], [0.0, 8.11, 18.23], [4.31, 10.44, 18.53], [0.0, 12.14, 18.81], [0.64, 13.98, 19.25], [1.65, 11.16, 19.37], [1.01, 8.06, 20.58], [4.67, 12.3, 20.7], [2.66, 7.08, 21.14], [3.68, 8.81, 21.48], [2.75, 11.13, 21.75], [1.65, 13.4, 21.96], [0.02, 8.12, 22.34], [0.84, 9.94, 22.7], [1.64, 7.06, 22.84], [4.24, 11.21, 24.28], [5.01, 8.33, 24.3], [0.54, 10.1, 24.67], [1.58, 11.79, 25.02], [1.95, 6.73, 25.29], [2.23, 9.35, 25.4], [3.19, 11.02, 25.91], [3.75, 12.66, 26.84], [5.01, 10.25, 26.53], [4.32, 6.06, 45.15], [0.32, 5.17, 44.2], [0.45, 6.86, 43.44], [4.78, 4.48, 42.75], [3.14, 5.12, 41.97], [1.55, 5.8, 41.14], [4.19, 5.8, 40.58], [0.48, 5.11, 39.75], [0.3, 6.76, 38.9], [4.73, 4.41, 38.38], [3.14, 5.11, 37.53], [1.55, 5.81, 36.69], [4.21, 5.82, 36.16], [0.48, 5.11, 35.32], [0.3, 6.76, 34.47], [4.73, 4.41, 33.95], [3.14, 5.11, 33.1], [1.56, 5.79, 32.28], [4.21, 5.8, 31.73], [0.49, 5.12, 30.94], [0.4, 6.78, 30.16], [4.89, 4.48, 29.48], [3.2, 5.16, 28.74], [1.89, 5.99, 27.75], [0.78, 3.7, 45.15], [2.09, 2.82, 44.2], [2.22, 4.51, 43.44], [1.24, 2.13, 42.75], [4.91, 2.76, 41.97], [3.32, 3.45, 41.14], [0.65, 3.45, 40.58], [2.25, 2.76, 39.75], [2.07, 4.41, 38.9], [1.18, 2.05, 38.38], [4.91, 2.76, 37.53], [3.32, 3.46, 36.69], [0.67, 3.46, 36.16], [2.25, 2.76, 35.32], [2.07, 4.41, 34.47], [1.18, 2.05, 33.95], [4.91, 2.76, 33.1], [3.33, 3.46, 32.26], [0.68, 3.44, 31.7], [2.28, 2.78, 30.88], [2.16, 4.44, 30.04], [1.31, 2.14, 29.4], [4.92, 2.73, 28.71], [3.78, 3.76, 27.59], [4.32, 13.11, 45.15], [0.32, 12.23, 44.2], [0.45, 13.92, 43.44], [4.78, 11.54, 42.75], [3.14, 12.17, 41.97], [1.55, 12.86, 41.14], [4.19, 12.86, 40.58], [0.48, 12.17, 39.75], [0.3, 13.81, 38.9], [4.73, 11.46, 38.38], [3.14, 12.17, 37.53], [1.55, 12.87, 36.69], [4.21, 12.87, 36.16], [0.48, 12.17, 35.32], [0.3, 13.81, 34.47], [4.73, 11.46, 33.95], [3.14, 12.17, 33.1], [1.52, 12.86, 32.26], [4.16, 12.83, 31.68], [0.45, 12.12, 30.82], [0.28, 13.86, 30.13], [4.76, 11.5, 29.26], [3.02, 12.28, 28.53], [1.45, 13.06, 27.77], [2.55, 1.35, 45.15], [3.86, 0.47, 44.2], [3.99, 2.15, 43.44], [3.01, 13.89, 42.75], [1.37, 0.41, 41.97], [5.09, 1.09, 41.14], [2.42, 1.1, 40.58], [4.03, 0.41, 39.75], [3.84, 2.05, 38.9], [2.95, 13.82, 38.38], [1.37, 0.41, 37.53], [5.1, 1.11, 36.69], [2.44, 1.11, 36.16], [4.03, 0.41, 35.32], [3.84, 2.05, 34.47], [2.95, 13.82, 33.95], [1.37, 0.41, 33.1], [5.06, 1.1, 32.27], [2.41, 1.11, 31.68], [3.98, 0.39, 30.9], [3.89, 2.12, 30.07], [3.01, 13.95, 29.41], [1.2, 0.38, 28.74], [5.16, 1.19, 27.79], [0.78, 10.76, 45.15], [2.09, 9.87, 44.2], [2.22, 11.56, 43.44], [1.24, 9.19, 42.75], [4.91, 9.82, 41.97], [3.32, 10.5, 41.14], [0.65, 10.51, 40.58], [2.25, 9.82, 39.75], [2.07, 11.46, 38.9], [1.18, 9.11, 38.38], [4.91, 9.82, 37.53], [3.32, 10.52, 36.69], [0.67, 10.52, 36.16], [2.25, 9.82, 35.32], [2.07, 11.46, 34.47], [1.18, 9.11, 33.95], [4.91, 9.82, 33.1], [3.31, 10.5, 32.26], [0.64, 10.49, 31.67], [2.29, 9.85, 30.81], [2.08, 11.57, 30.04], [1.31, 9.15, 29.42], [4.77, 9.75, 28.43], [2.96, 10.48, 27.85], [2.55, 8.41, 45.15], [3.86, 7.52, 44.2], [3.99, 9.21, 43.44], [3.01, 6.84, 42.75], [1.37, 7.47, 41.97], [5.09, 8.15, 41.14], [2.42, 8.16, 40.58], [4.03, 7.46, 39.75], [3.84, 9.11, 38.9], [2.95, 6.76, 38.38], [1.37, 7.46, 37.53], [5.1, 8.17, 36.69], [2.44, 8.17, 36.16], [4.03, 7.46, 35.32], [3.84, 9.11, 34.47], [2.95, 6.76, 33.95], [1.37, 7.46, 33.1], [5.09, 8.15, 32.28], [2.44, 8.17, 31.7], [4.05, 7.51, 30.92], [3.92, 9.18, 30.04], [3.14, 6.83, 29.51], [1.29, 7.43, 28.75], [5.21, 8.07, 27.8]], "relaxed_positions_A": [[3.78, 2.98, 6.69], [4.85, 0.24, 6.78], [5.31, 1.95, 7.4], [1.04, 3.65, 7.38], [0.26, 6.23, 7.72], [1.76, 1.34, 8.16], [2.71, 3.12, 8.33], [3.31, 4.97, 8.77], [4.31, 2.14, 9.08], [1.0, 6.1, 10.07], [1.99, 3.31, 10.2], [2.66, 5.13, 10.65], [3.65, 6.83, 10.96], [0.03, 2.14, 11.3], [4.31, 4.44, 11.55], [0.0, 6.14, 11.83], [3.3, 0.92, 12.28], [1.65, 5.16, 12.39], [1.01, 2.06, 13.6], [4.67, 6.3, 13.72], [2.66, 1.08, 14.16], [3.66, 2.78, 14.44], [2.66, 5.11, 14.74], [4.31, 0.38, 15.04], [0.0, 2.08, 15.32], [0.64, 3.92, 15.76], [1.65, 1.11, 15.88], [3.66, 5.06, 17.09], [4.67, 2.24, 17.21], [5.31, 4.08, 17.65], [1.01, 5.78, 17.93], [2.66, 1.06, 18.23], [1.65, 3.38, 18.53], [2.66, 5.08, 18.81], [3.3, 6.92, 19.25], [4.31, 4.11, 19.37], [3.66, 1.0, 20.58], [2.02, 5.25, 20.7], [5.31, 0.03, 21.14], [0.99, 1.7, 21.39], [5.22, 4.04, 21.66], [4.31, 6.42, 22.04], [2.63, 1.0, 22.29], [3.08, 2.84, 22.77], [4.29, 0.06, 22.88], [0.63, 3.84, 23.92], [1.81, 1.06, 24.15], [2.26, 2.93, 24.61], [3.15, 4.66, 24.82], [5.19, 14.12, 25.3], [3.97, 2.28, 25.38], [4.88, 4.05, 25.59], [5.26, 5.84, 25.95], [1.17, 3.08, 26.3], [1.12, 10.04, 6.69], [2.19, 7.3, 6.78], [2.66, 9.0, 7.4], [3.7, 10.71, 7.38], [2.92, 13.29, 7.72], [4.42, 8.4, 8.16], [0.05, 10.18, 8.33], [0.65, 12.03, 8.77], [1.66, 9.2, 9.08], [3.65, 13.16, 10.07], [4.65, 10.37, 10.2], [0.01, 12.19, 10.65], [1.0, 13.89, 10.96], [2.69, 9.2, 11.3], [1.65, 11.5, 11.55], [2.66, 13.2, 11.83], [0.64, 7.98, 12.28], [4.31, 12.22, 12.39], [3.66, 9.12, 13.6], [2.02, 13.36, 13.72], [5.31, 8.14, 14.16], [1.01, 9.84, 14.44], [0.0, 12.17, 14.74], [1.65, 7.44, 15.04], [2.66, 9.14, 15.32], [3.3, 10.98, 15.76], [4.31, 8.16, 15.88], [1.01, 12.12, 17.09], [2.02, 9.3, 17.21], [2.66, 11.14, 17.65], [3.66, 12.84, 17.93], [0.0, 8.11, 18.23], [4.31, 10.44, 18.53], [0.0, 12.14, 18.81], [0.64, 13.98, 19.25], [1.65, 11.16, 19.37], [1.01, 8.06, 20.58], [4.67, 12.3, 20.7], [2.66, 7.08, 21.14], [3.67, 8.81, 21.47], [2.74, 11.14, 21.7], [1.65, 13.41, 21.97], [0.03, 8.12, 22.33], [0.85, 9.94, 22.66], [1.63, 7.05, 22.83], [4.27, 11.22, 24.23], [5.03, 8.36, 24.28], [0.57, 10.12, 24.63], [1.61, 11.8, 24.96], [1.97, 6.75, 25.26], [2.25, 9.36, 25.35], [3.21, 11.03, 25.85], [3.76, 12.67, 26.79], [5.03, 10.26, 26.49], [4.35, 6.05, 45.09], [0.35, 5.16, 44.14], [0.47, 6.85, 43.38], [4.81, 4.48, 42.69], [3.17, 5.11, 41.9], [1.57, 5.79, 41.08], [4.22, 5.8, 40.51], [0.51, 5.1, 39.69], [0.33, 6.75, 38.84], [4.75, 4.4, 38.32], [3.17, 5.1, 37.47], [1.58, 5.81, 36.62], [4.24, 5.81, 36.1], [0.51, 5.1, 35.25], [0.33, 6.75, 34.4], [4.75, 4.4, 33.88], [3.17, 5.1, 33.04], [1.59, 5.78, 32.22], [4.24, 5.8, 31.68], [0.52, 5.11, 30.88], [0.43, 6.78, 30.11], [4.9, 4.47, 29.43], [3.21, 5.17, 28.68], [1.89, 5.99, 27.7], [0.81, 3.7, 45.09], [2.12, 2.81, 44.14], [2.24, 4.5, 43.38], [1.26, 2.12, 42.69], [4.94, 2.76, 41.9], [3.34, 3.44, 41.08], [0.68, 3.44, 40.51], [2.28, 2.75, 39.69], [2.1, 4.4, 38.84], [1.21, 2.05, 38.32], [4.94, 2.75, 37.47], [3.35, 3.45, 36.62], [0.7, 3.46, 36.1], [2.28, 2.75, 35.25], [2.1, 4.4, 34.4], [1.21, 2.05, 33.88], [4.94, 2.75, 33.04], [3.35, 3.44, 32.21], [0.71, 3.43, 31.65], [2.31, 2.77, 30.82], [2.18, 4.43, 29.99], [1.33, 2.14, 29.35], [4.94, 2.74, 28.65], [3.78, 3.76, 27.55], [4.35, 13.11, 45.09], [0.35, 12.22, 44.14], [0.47, 13.91, 43.38], [4.81, 11.53, 42.69], [3.17, 12.17, 41.9], [1.57, 12.85, 41.08], [4.22, 12.85, 40.51], [0.51, 12.16, 39.69], [0.33, 13.81, 38.84], [4.75, 11.46, 38.32], [3.17, 12.16, 37.47], [1.58, 12.86, 36.62], [4.24, 12.86, 36.1], [0.51, 12.16, 35.25], [0.33, 13.81, 34.4], [4.75, 11.46, 33.88], [3.17, 12.16, 33.04], [1.54, 12.85, 32.2], [4.19, 12.82, 31.61], [0.47, 12.1, 30.75], [0.31, 13.85, 30.08], [4.78, 11.48, 29.21], [3.04, 12.27, 28.47], [1.45, 13.03, 27.74], [2.58, 1.34, 45.09], [3.89, 0.46, 44.14], [4.01, 2.15, 43.38], [3.04, 13.88, 42.69], [1.4, 0.4, 41.9], [5.12, 1.09, 41.08], [2.45, 1.09, 40.51], [4.05, 0.4, 39.69], [3.87, 2.05, 38.84], [2.98, 13.81, 38.32], [1.4, 0.4, 37.47], [5.12, 1.1, 36.62], [2.47, 1.1, 36.1], [4.05, 0.4, 35.25], [3.87, 2.05, 34.4], [2.98, 13.81, 33.88], [1.4, 0.4, 33.04], [5.09, 1.09, 32.21], [2.44, 1.1, 31.63], [4.01, 0.38, 30.83], [3.91, 2.12, 30.01], [3.02, 13.93, 29.35], [1.22, 0.37, 28.67], [5.16, 1.18, 27.75], [0.81, 10.75, 45.09], [2.12, 9.87, 44.14], [2.24, 11.56, 43.38], [1.26, 9.18, 42.69], [4.94, 9.81, 41.9], [3.34, 10.5, 41.08], [0.68, 10.5, 40.51], [2.28, 9.81, 39.69], [2.1, 11.45, 38.84], [1.21, 9.1, 38.32], [4.94, 9.81, 37.47], [3.35, 10.51, 36.62], [0.7, 10.51, 36.1], [2.28, 9.81, 35.25], [2.1, 11.45, 34.4], [1.21, 9.1, 33.88], [4.94, 9.81, 33.04], [3.33, 10.49, 32.2], [0.67, 10.48, 31.61], [2.31, 9.83, 30.75], [2.11, 11.55, 29.99], [1.33, 9.14, 29.35], [4.77, 9.75, 28.36], [2.99, 10.47, 27.79], [2.58, 8.4, 45.09], [3.89, 7.51, 44.14], [4.01, 9.2, 43.38], [3.04, 6.83, 42.69], [1.4, 7.46, 41.9], [5.12, 8.14, 41.08], [2.45, 8.15, 40.51], [4.05, 7.46, 39.69], [3.87, 9.1, 38.84], [2.98, 6.75, 38.32], [1.4, 7.46, 37.47], [5.12, 8.16, 36.62], [2.47, 8.16, 36.1], [4.05, 7.46, 35.25], [3.87, 9.1, 34.4], [2.98, 6.75, 33.88], [1.4, 7.46, 33.04], [5.12, 8.14, 32.23], [2.46, 8.16, 31.65], [4.08, 7.51, 30.86], [3.94, 9.17, 29.98], [3.16, 6.83, 29.46], [1.28, 7.43, 28.68], [5.19, 8.07, 27.76]], "largest_force_eV_per_A": 0.211}, "run_times": ["structure search with the learned potential PET-MAD and D3 (252 atoms): 1,008 s on 16 vCPUs (AMD EPYC).", "r²SCAN+rVV10 potentials and edges of a bulk crystal in our DFT code, 2 runs (6 to 9 atoms): 4 to 5 s each on 16 vCPUs (AMD EPYC).", "HSE06 band edges of a bulk crystal in our DFT code, 2 runs (6 to 9 atoms): 5 to 10 s each on 16 vCPUs (AMD EPYC).", "r²SCAN+rVV10 relaxation of a slab in our DFT code, 4 runs (108 to 252 atoms): 163 to 3,682 s each on 16 vCPUs (AMD EPYC, Intel Xeon).", "r²SCAN+rVV10 single point of a slab in our DFT code, 3 runs (108 to 252 atoms): 70 to 358 s each on 16 vCPUs (AMD EPYC, Intel Xeon)."]}